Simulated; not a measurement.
{"formula": "NaV5Se8", "space_group": "Cm", "property": "magnetic ground state among collinear orders", "method": {"name": "r²SCAN", "program": "dft", "known_error": "On insulators without a U in our tests, it told rightly whether a magnet has a net moment or is an antiferromagnet in 124 of 135, missed measured ordered moments by 0.4 μB on average, and gave an order to 9 of 22 that really have none. Its competing phases and elements may have used any of our builds. Put on one zero, their energies agreed within 0.13 meV per atom in nine of ten, but about one magnetic run in fifty ended in another state."}, "notes": ["The moments are spins alone, and a site's is that within a sphere whose radius is about 0.4 of its atom's shortest bond.", "A label such as V3 counts that element's sites, in the structure's order."], "caution": "Some of these results are doubtful; see the notes after them.", "values": {"magnetic_order": "ferromagnetic", "kind_of_order_is_decided_in_this_method": true, "net_moment_μB_per_formula_unit": 10.0, "magnetisation_T": 0.4, "site_moments_μB": {"V3": 1.81, "V5": 1.92, "V1": 1.87, "V4": 1.8, "V2": 1.87, "Se8": -0.12, "Se1": -0.08, "Se7": -0.09, "Se2": -0.08, "Se6": -0.12, "Se3": -0.14, "Se5": -0.1, "Se4": -0.11}, "list_of_orders_from_another_structure_or_filling": [{"order": "parallel spins", "energy_meV_per_magnetic_atom": 0}, {"order": "spins opposed in none of the V–V pairs at 3.20 Å, all at 3.33 Å, none at 4.09 Å, all at 4.70 Å and all at 4.96 Å", "energy_meV_per_magnetic_atom": 2.6}, {"order": "spins opposed in none of the V–V pairs at 3.20 Å, all at 3.33 Å, all at 4.09 Å, half at 4.70 Å and all at 4.96 Å", "energy_meV_per_magnetic_atom": 3.7}, {"order": "spins opposed in none of the V–V pairs at 3.20 Å, none at 3.33 Å, all at 4.09 Å, half at 4.70 Å and none at 4.96 Å", "energy_meV_per_magnetic_atom": 10.0}, {"order": "spins opposed in all of the V–V pairs at 3.20 Å, none at 3.33 Å, none at 4.09 Å, none at 4.70 Å and none at 4.96 Å", "energy_meV_per_magnetic_atom": 56}]}, "structure": {"cell": {"a": 18.934, "b": 3.66, "c": 8.848, "beta": 106.43}, "sites": [["Na", "2a", 0, 0, 0], ["V", "2a", 0.1284, 0, 0.465], ["V", "2a", 0.1811, 0, 0.8384], ["V", "2a", 0.4628, 0, 0.5018], ["V", "2a", 0.7581, 0, 0.138], ["V", "2a", 0.8268, 0, 0.5251], ["Se", "2a", 0.0476, 0, 0.6464], ["Se", "2a", 0.2373, 0, 0.3393], ["Se", "2a", 0.3075, 0, 0.0021], ["Se", "2a", 0.395, 0, 0.7042], ["Se", "2a", 0.5494, 0, 0.3046], ["Se", "2a", 0.6318, 0, 0.9805], ["Se", "2a", 0.713, 0, 0.65], ["Se", "2a", 0.8946, 0, 0.3269]], "relaxed_in": "r²SCAN", "starting_structure": "a guess, made by putting other elements into another crystal's structure, and relaxing or resizing it with learned potentials"}, "ground_state": {"method": "r²SCAN", "program": "dft", "energy_above_hull_meV_per_atom": 19}, "notes_on_the_results": {"notes": ["By their coarse meshes of k-points, the list's energies can be several meV off.", "The runs in the list of orders had another structure, spin state or filling of the orbitals than the ground state, so their energies don't measure the coupling of its spins.", "The crystal's relaxation began in space group C2/m with 14 atoms in the primitive cell, and didn't keep that symmetry.", "This is the lowest state found from 33 collinear starts. The list's distances and energies, per V, are from rougher runs with fewer k-points, on the structure to which parallel spins first relaxed. With the two compared states relaxed and with the full k-points, the best other state (spins opposed in none of the pairs at 3.20 Å, half at 3.33 Å, all at 4.09 Å, 3/4 at 4.70 Å and half at 4.96 Å) lies 2.1 meV per V higher. The list leaves out further states, from +12.5 up.", "Parallel spins gain 24 meV per V by a distortion that changes the crystal's symmetry, to which an opposed order led, and the comparison allows for that.", "Calculated moments can open a gap as narrow as this crystal's in one that is really a metal, as r²SCAN's do in TaSe₂, though a real gap may also be wider."]}}